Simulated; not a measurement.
{"material": "F-43m ZnSe(110) on Pnma Ba₅P₄(001)", "family": "junctions of semiconductors and insulators", "design": {"substrate": "Ba5P4", "film": "ZnSe", "fit": 1}, "method": "Our DFT code. r²SCAN+rVV10 with PAW at 480 eV and a dipole correction, on two stoichiometric slabs that meet at one interface, in vacuum. A metal's slab is about 12 Å thick, and another's about 18 to 22 Å, or less in the densest crystals. The learned potential PET-MAD, with D3, thins the strained film, relaxes each slab's far face, and searches the placings of a few stored endings. It moves a magnetic metal, and some other magnets, only as a whole, and those thin as a usual metal does. For up to three pairs of endings, DFT then relaxes up to 6 Å on each side of the interface, with the rest of the film rigid, and the same atoms of each slab alone. The values are those of the pair with the highest work of separation less the cost of its two cuts, which is the potential's less what the bare slabs gain in DFT. Band edges are the unstrained bulk crystals' in HSE06, plus spin–orbit shifts from r²SCAN in VASP where an element is as heavy as Cu (in a magnet, only with Se, Br, Te or I). They are lined up by the atoms' potentials in each slab's middle, and followed to the interface along any field there. Where a metal's carriers enter r²SCAN's own bands, they are read just behind the relaxed atoms. The crystals were relaxed once beforehand in VASP's r²SCAN+rVV10, and PET-MAD ranked their faces.", "check_against_measurements": {"summary": "The valence offsets were compared with published measurements on 103 pairs, whatever face was measured, and the conduction offsets on 40, many of them derived from measured gaps. They were 0.91 and 0.93 eV off (root mean square). Half of the valence offsets were within 0.38 eV, but 19 missed by over 1 eV, and the worst by 3.9 eV. Sorted afterwards, those with a face that is said to be made neutral by a partly filled plane, or with a warning of a field, did no better than predicting no change, and those with a gap of over 6 eV were about 1.2 eV off. The work and the dipole are unchecked. About a fifth of the library was added after this comparison: most of its magnets, ordered alloys and semimetals, every crystal of over 24 atoms, and those with Pr, Nd or a noble gas.", "properties": {"valence offset": {"bar": "missed, with a mean error in a change of 0.92 eV, against a bar of 0.35 and 1.76 for predicting no change", "least_change_taken_as_resolved": "0.95 eV"}, "conduction offset": {"bar": "missed, with a mean error in a change of 0.70 eV, against a bar of 0.35 and 1.42 for predicting no change", "least_change_taken_as_resolved": "0.95 eV"}}}, "known_limit": "Our DFT code often warns that a k-mesh, which is shifted off Γ, lacks the crystal's symmetry. For 107 bulk crystals with that warning, the HSE06 gaps were within 0.1 eV of VASP's. Its effect on the slabs is untested.", "no_result": "The band edges of bulk Ba₅P₄ couldn't be calculated, so no DFT was run on the interface. The electrons did not reach self-consistency.", "run_times": ["r²SCAN+rVV10 potentials and edges of a bulk crystal in our DFT code, 2 runs (2 to 36 atoms): 5 to 35 s each on 16 vCPUs (Intel Xeon).", "HSE06 band edges of a bulk crystal in our DFT code (36 atoms): 22 s on 60 vCPUs (AMD EPYC).", "HSE06 band edges of a bulk crystal in our DFT code (2 atoms): 6 s on 16 vCPUs (AMD EPYC).", "structure search with the learned potential PET-MAD and D3 (228 atoms): 351 s on 16 vCPUs (AMD EPYC)."]}